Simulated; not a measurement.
{"series": "Ordered monolayers: R = 1H,1H,2H,2H-perfluorodecyl; bare Ru(10-10); 2.91 molecules per nm²", "what_changes": "the head", "about": "These values are gathered from the members' own records, and the series may have further members that aren't given here. A pair of members is compared in the methods that have both. The methods disagree on it if two put it in opposite orders, each by more than any stated margin, and it's otherwise too close to tell if one is within that margin. Signs are counted likewise. A percentage is null where the mean size is within the margin. Agreement between methods doesn't show that they're right.", "quantities": [{"quantity": "the energy of the equation, per molecule, in eV", "methods_and_checks": ["Plane-wave PAW DFT in VASP 6.6.1, at 0 K with no vibrations. rev-vdW-DF2 relaxed the structures, and r²SCAN+rVV10, optB88-vdW and BEEF-vdW are single points on those. These calculations missed our marks against measured monolayers, as their changes of work function are off by 69 to 87%, mostly too negative, and their energies are unchecked. A second, harder search of 55 random layers found a packing over 0.1 eV lower for 3 of them, by up to 0.3 eV (16%). It moved their changes of work function, which depend strongly on the packing, by about 0.14 eV (12%) on average, and by up to 1.6 eV."], "members": [{"member": "R–COOH → RCOO* + ½ H₂", "rev-vdW-DF2": -2.41, "r²SCAN+rVV10": -2.71, "optB88-vdW": -2.95, "BEEF-vdW": -2.31}, {"member": "R–NH₂ → RNH₂*", "rev-vdW-DF2": -2.09, "r²SCAN+rVV10": -2.41, "optB88-vdW": -2.57, "BEEF-vdW": -1.83}, {"member": "R–PO(OH)₂ → RPO₃H* + ½ H₂", "rev-vdW-DF2": -2.94, "r²SCAN+rVV10": -3.28, "optB88-vdW": -3.49, "BEEF-vdW": -2.79}, {"member": "R–SH → RS* + ½ H₂", "rev-vdW-DF2": -3.09, "r²SCAN+rVV10": -3.41, "optB88-vdW": -3.53, "BEEF-vdW": -2.89}], "agreement": {"margin": 0.1, "all methods": {"on_each_member's_sign": {"agree": 4, "disagree": 0}, "on_each_pair's_order": {"agree": 5, "disagree": 0, "too_close_to_tell": 1}}, "r²SCAN+rVV10 against rev-vdW-DF2": {"on_each_member's_sign": {"agree": 4, "disagree": 0}, "on_each_pair's_order": {"agree": 6, "disagree": 0}, "mean_difference": -0.32, "mean_absolute_difference_as_percent_of_the_mean_size": 12.2, "mean_absolute_difference_in_changes_between_members_as_percent_of_their_mean_size": 3.4}, "optB88-vdW against rev-vdW-DF2": {"on_each_member's_sign": {"agree": 4, "disagree": 0}, "on_each_pair's_order": {"agree": 5, "disagree": 0, "too_close_to_tell": 1}, "mean_difference": -0.503, "mean_absolute_difference_as_percent_of_the_mean_size": 19.1, "mean_absolute_difference_in_changes_between_members_as_percent_of_their_mean_size": 11.0}, "BEEF-vdW against rev-vdW-DF2": {"on_each_member's_sign": {"agree": 4, "disagree": 0}, "on_each_pair's_order": {"agree": 5, "disagree": 0, "too_close_to_tell": 1}, "mean_difference": 0.177, "mean_absolute_difference_as_percent_of_the_mean_size": 6.7, "mean_absolute_difference_in_changes_between_members_as_percent_of_their_mean_size": 15.0}}}, {"quantity": "the change of work function, in eV", "methods_and_checks": ["Plane-wave PAW DFT in VASP 6.6.1, at 0 K with no vibrations. rev-vdW-DF2 relaxed the structures, and r²SCAN+rVV10, optB88-vdW and BEEF-vdW are single points on those. These calculations missed our marks against measured monolayers, as their changes of work function are off by 69 to 87%, mostly too negative, and their energies are unchecked. A second, harder search of 55 random layers found a packing over 0.1 eV lower for 3 of them, by up to 0.3 eV (16%). It moved their changes of work function, which depend strongly on the packing, by about 0.14 eV (12%) on average, and by up to 1.6 eV."], "members": [{"member": "R–COOH → RCOO* + ½ H₂", "rev-vdW-DF2": -0.62, "r²SCAN+rVV10": -0.6, "optB88-vdW": -0.58, "BEEF-vdW": -0.44}, {"member": "R–NH₂ → RNH₂*", "rev-vdW-DF2": -0.95, "r²SCAN+rVV10": -0.95, "optB88-vdW": -0.94, "BEEF-vdW": -0.85}, {"member": "R–PO(OH)₂ → RPO₃H* + ½ H₂", "rev-vdW-DF2": 0.35, "r²SCAN+rVV10": 0.41, "optB88-vdW": 0.4, "BEEF-vdW": 0.55}, {"member": "R–SH → RS* + ½ H₂", "rev-vdW-DF2": 0.26, "r²SCAN+rVV10": 0.34, "optB88-vdW": 0.3, "BEEF-vdW": 0.42}], "agreement": {"margin": 0.3, "all methods": {"on_each_member's_sign": {"agree": 3, "disagree": 0, "too_close_to_tell": 1}, "on_each_pair's_order": {"agree": 5, "disagree": 0, "too_close_to_tell": 1}}, "r²SCAN+rVV10 against rev-vdW-DF2": {"on_each_member's_sign": {"agree": 3, "disagree": 0, "too_close_to_tell": 1}, "on_each_pair's_order": {"agree": 5, "disagree": 0, "too_close_to_tell": 1}, "mean_difference": 0.04, "mean_absolute_difference_as_percent_of_the_mean_size": 7.3, "mean_absolute_difference_in_changes_between_members_as_percent_of_their_mean_size": 5.9}, "optB88-vdW against rev-vdW-DF2": {"on_each_member's_sign": {"agree": 3, "disagree": 0, "too_close_to_tell": 1}, "on_each_pair's_order": {"agree": 5, "disagree": 0, "too_close_to_tell": 1}, "mean_difference": 0.035, "mean_absolute_difference_as_percent_of_the_mean_size": 6.4, "mean_absolute_difference_in_changes_between_members_as_percent_of_their_mean_size": 2.5}, "BEEF-vdW against rev-vdW-DF2": {"on_each_member's_sign": {"agree": 3, "disagree": 0, "too_close_to_tell": 1}, "on_each_pair's_order": {"agree": 5, "disagree": 0, "too_close_to_tell": 1}, "mean_difference": 0.16, "mean_absolute_difference_as_percent_of_the_mean_size": 29.4, "mean_absolute_difference_in_changes_between_members_as_percent_of_their_mean_size": 6.7}}}]}